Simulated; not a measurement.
{"what": "One Ar atom of 25 eV hits bare Si(100), with buckled dimers (p(2×2)), at 75° from the normal, as an ion from a plasma would", "aimed_at": "point 1 of an evenly scattered sequence, travelling at 198° from the x axis", "series": "Other records change one of the energy, the projectile, the angle, the aim and the surface.", "method": "Born–Oppenheimer dynamics on r²SCAN forces from plane-wave PAW DFT in VASP, at a cutoff of 400 eV, with the PAW files Si_GW, H_GW and Ar_GW, the Γ point, Gaussian smearing of 0.08 eV and no dipole correction. Our script moved the atoms by velocity Verlet, with a varying time step. The slab was relaxed in r²SCAN, to forces of 0.04 eV/Å, and starts at rest, with no thermal or zero-point motion. The Ar arrives as a neutral atom with 25 eV far from the surface, and stands for an ion that has been neutralised on its way in. The atoms at the slab's back are on weak springs, with friction and a mass of at least 16 daltons, so that they take up the shock as a deep solid would. Atoms over 6.1 Å to the side of the first contact have a weaker friction, which takes up what would have spread sideways, unless the projectile has touched them or they're off their sites. Spin-polarised states are tried as atoms come loose. They're also tried every 70 steps while a bond is broken. From 166 fs on, up to 32 more trials come every four steps while a recoil of B, C, N, O, S, Se, Mo or W that has been torn from its bonds has no moment, or has come back with a high spin (when a lower one is tried), and up to 20 of them every ten steps while a bond is broken and there's no spin. A torn recoil counts as loose. If a trial's state is lower, and the atom or group that gains the moment is loose, that gets the difference back as motion, having been pulled back by too high a state. Otherwise the difference is lost. Whatever comes clear of the slab is taken out of the cell, and its energy is corrected for the rest of its way by calculating it and the slab apart. The run ends 60 fs after the last atom had 1 eV or was on its way out, or at a limit of time or steps. It goes on for up to 510 fs after the hardest collision while a halogen, or a projectile heavier than He, is driven in and most of the energy is potential, since it may then rebound. If a bond has changed, an atom other than H is over 2 Å from its place, or the slab has gained or lost an atom, it's then relaxed with its back held, which is a sudden quench.", "surface": "The slab was cut from the bulk crystal, with 7 atomic layers and an H-capped back. The lowest 2 layers and their H are held. The p(2×2) buckling stands in for the real face's closely related c(4×2). For this impact it was repeated sideways, to 2 times the area and thickened by 2.7 Å of its crystal. The cell is Si₁₄₄H₃₂, over 236 Å², and 11.9 Å thick. Here only 64 atoms count as its back, and the rest are free.", "known_errors": "This is one trajectory, and no yield or mean. The first collision changes smoothly with the aim and the energy, but what leaves and what damage stays can change wholly with a shift of a few tenths of an Å, as a real surface's vibrations would bring. The surface is undamaged, where one under a plasma is soon disordered. The electrons stay in their ground state, so an ion's neutralisation energy and any heating of the electrons are left out. The usual cells' sizes and frictions were tested with the learned potential NEP89 and a ZBL repulsion, on 780 impacts of Ar at 25 to 75 eV on 13 surfaces, against cells of about 800 to 1,500 atoms, which for the amorphous ones were wider but no deeper. The projectile's fate was the same in 97%, and the energy that it kept differed by a mean 0.4% of the impact's. Where either cell lost an atom off its top, both lost as many in about 70%. The counts of broken bonds differed by 28% of their mean. This sort of impact hasn't been checked against measurements.", "depths": "Depths count down from the host's top, which is the highest atom of its own elements in the slab at rest, outside any loose molecule, and are negative above that. Bonds are judged by distance.", "first_atoms_near_the_line_of_flight_in_r²SCAN": [{"atom": "Si", "depth_Å": 0.0, "off_the_line_by_Å": 1.56, "bonded_to": "3 Si", "its_shortest_bond_Å": 2.32}, {"atom": "Si", "depth_Å": 0.7, "off_the_line_by_Å": 1.55, "bonded_to": "3 Si", "its_shortest_bond_Å": 2.32}, {"atom": "Si", "depth_Å": 0.01, "off_the_line_by_Å": 1.07, "bonded_to": "3 Si", "its_shortest_bond_Å": 2.32}, {"atom": "Si", "depth_Å": 1.45, "off_the_line_by_Å": 1.38, "bonded_to": "4 Si", "its_shortest_bond_Å": 2.33}], "outcome_in_r²SCAN": "The Ar is reflected, and keeps 20.07 eV (80.3% of its energy). Nothing else leaves within 244 fs. No bond is left broken or new.", "the_trajectory_in_r²SCAN": {"fs": 244, "steps": 164, "the_projectile's_greatest_depth_Å": -1.59, "its_closest_approaches_Å": {"Si": 1.93}, "what_came_clear": [{"what": "Ar", "through": "the top", "clear_after_fs": 184, "kinetic_energy_far_away_eV": 20.07, "degrees_from_the_normal": 74, "turned_by_degrees": 33, "cost_of_the_rest_of_its_way_when_taken_out_eV": 0.0}], "greatest_kinetic_energy_of_one_of_the_slab's_atoms_eV": {"Si": {"in_the_trajectory": 2.42, "from_a_head-on_collision_of_two_free_atoms": 24.24}}, "where_the_energy_is_at_the_end_eV": {"the_motion_of_all_that_left": 20.07, "the_motion_of_all_that_stayed": 2.33, "potential_energy": 1.92, "taken_up_by_friction": 0.75, "lost_by_the_total's_error": -0.08}, "some_steps": {"columns": ["fs", "the projectile's depth, Å", "its kinetic energy, eV", "its nearest atom, Å", "the slab's kinetic energy, eV", "the potential energy, eV"], "rows": [[1.2, -3.05, 25.0, "Si 3.85", 0.0, 0.0], [7.1, -2.89, 25.0, "Si 3.78", 0.0, 0.0], [13.0, -2.72, 25.01, "Si 3.83", 0.0, -0.01], [18.9, -2.55, 25.05, "Si 3.98", 0.0, -0.03], [24.8, -2.38, 25.06, "Si 4.00", 0.0, -0.04], [30.7, -2.22, 25.0, "Si 3.41", 0.0, 0.03], [36.7, -2.05, 24.63, "Si 2.85", 0.01, 0.39], [42.7, -1.89, 23.56, "Si 2.36", 0.05, 1.41], [52.7, -1.68, 21.1, "Si 1.93", 0.95, 2.98], [74.8, -1.59, 20.75, "Si 3.00", 3.41, 0.88], [108.2, -2.0, 19.63, "Si 2.80", 1.99, 3.4], [141.3, -2.86, 20.07, "Si 3.68", 2.5, 2.38], [180.9, -3.94, 20.07, "Si 4.10", 1.83, 2.89], [223.4, null, null, null, 2.06, 2.35]]}}, "the_hardest_collision": {"about": "The step with the greatest force on the projectile, before anything had left. Its potential energy counts from the slab at rest and the projectile far away, and is a single point in each method on r²SCAN's structures. ", "fs": 52.7, "depth_Å": -1.68, "nearest_atom": "Si", "distance_Å": 1.93, "r²SCAN_force_eV_per_Å": 6.4, "the_projectile's_kinetic_energy_eV": 21.1, "potential_energy_eV": {"r²SCAN": 2.98, "r²SCAN+rVV10": 2.87, "PBEsol": 2.59, "RPBE": 3.25}, "the_methods'_spread": "0.66 eV, which is 3% of the impact's energy"}, "starting_structure": {"about": "36 atoms at and beneath the first contact, relaxed in r²SCAN. All places are in Cartesian Å, with x and y from the aim, and z from the host's top. The line of flight crosses x = y = 0 at z = 1.99.", "cell": [[10.872, 10.872, 0.0], [-10.872, 10.872, 0.0], [0.0, 0.0, 25.9]], "r²SCAN_gap_on_these_k-points_eV": 0.43, "atoms": ["Si -1.78 -0.08 0.00", "Si 3.65 5.36 0.00", "Si -0.88 4.45 -0.01", "Si 4.55 -0.98 -0.01", "Si -6.32 -0.98 -0.01", "Si -0.88 -6.42 -0.01", "Si -4.76 -2.54 -0.70", "Si 0.69 2.89 -0.71", "Si 2.09 -3.95 -0.71", "Si -3.34 1.48 -0.71", "Si -0.12 0.83 -1.43", "Si -2.70 -1.73 -1.43", "Si 2.74 3.70 -1.44", "Si 2.91 -1.90 -1.45", "Si -2.53 3.54 -1.45", "Si 0.04 -4.76 -1.45", "Si -5.40 0.67 -1.45", "Si 5.47 0.67 -1.45", "Si 0.04 6.11 -1.45", "Si -1.33 -3.25 -2.67", "Si 1.39 -0.53 -2.67", "Si 4.11 2.19 -2.68", "Si -1.32 2.18 -2.98", "Si -4.04 -0.53 -2.98", "Si 1.39 4.90 -2.98", "Si 4.11 -3.25 -2.98", "Si 0.05 -1.92 -4.08", "Si 2.73 0.85 -4.08", "Si -2.71 -4.59 -4.08", "Si -2.66 0.81 -4.31", "Si 0.01 3.57 -4.31", "Si -1.27 -0.59 -5.55", "Si 1.41 2.17 -5.55", "Si 1.37 -3.23 -5.55", "Si 4.05 -0.48 -5.55", "Si 0.05 0.81 -6.90"]}, "run_times": ["r²SCAN relaxation in VASP (176 atoms): 1,310 s on 32 vCPUs (Intel Xeon).", "single points of a free atom or molecule in VASP, in several spin states (r²SCAN) (1 atoms): 32 s on 16 vCPUs (AMD EPYC).", "a leg of a r²SCAN trajectory in VASP, 3 runs (177 atoms): 3,038 to 7,337 s each on 32 vCPUs (AMD EPYC).", "single points in VASP (r²SCAN, r²SCAN+rVV10, PBEsol, RPBE), 2 runs (176 to 177 atoms): 286 to 470 s each on 32 vCPUs (AMD EPYC).", "single points of a free atom or molecule in VASP, in several spin states (r²SCAN, r²SCAN+rVV10, PBEsol, RPBE) (1 atoms): 54 s on 16 vCPUs (AMD EPYC).", "r²SCAN single point in VASP, with Bader's charges by critic2 (176 atoms): 283 s on 32 vCPUs (AMD EPYC)."]}